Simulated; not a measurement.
{"formula": "Y3W2N6", "space_group": "I4/mmm", "property": "orbital make-up of the electronic states", "method": {"name": "r²SCAN, with Löwdin's projections of the states", "program": "our DFT code", "known_error": "In our tests on 61 crystals, our DFT code and VASP agreed within 0.05 eV on a centre and 1 point on a share nine times in ten, but another choice of orbitals often changes a share by 10 to 60% of itself, and typically moves a centre by 0.1 eV, or by 0.3 for an early metal's d and 0.7 for a metal's p."}, "notes": ["Our DFT code projects the states on free atoms' orbitals, made orthogonal by Löwdin's method, and our own script averages over energy, so counts and shares are approximate.", "A shell's centre is the mean energy of the middle 80% of its filled states, over all its element's atoms, and its marks are the means around their 10% and 90% points. Its count includes its share of the bonds, so a formally empty shell has one too.", "What a shell has below the lowest energy that is counted, as in the 2s bands of N, O and F, is left out, so its count can be short.", "Energies are from the Fermi level, and states are counted down to −12 eV. A shell may have gaps between its marks, so its centre is a mean and needn't be a level. Weight in a distant band can pull a mark far out, and the centre too.", "Densities of states are of both spins, and are converged to about 5%, except beside narrow peaks and in dips. Those at the Fermi level are averaged over about 0.1 eV, so beside a steep edge they take in its tail.", "The rest of the states lies in shells that aren't named, such as most elements' outer s, or in no orbital, as between the atoms. Most metals' empty p shells aren't projected on, so their neighbours' counts and shares take in part of that weight.", "The d shell of Y is wide enough to take in part of the neighbours' states, so its weight in the filled states and at the Fermi level can be too high.", "These states are calculated without spin–orbit coupling, which would split W 5d."], "structure": {"cell": {"a": 3.929, "c": 18.7}, "sites": [["Y", "2a", 0, 0, 0], ["Y", "4e", 0, 0, 0.1824], ["W", "4e", 0, 0, 0.4061], ["N", "4e", 0, 0, 0.3005], ["N", "8g", 0, 0.5, 0.0858]], "relaxed_in": "r²SCAN", "starting_structure": "a guess, made by putting other elements into a known structure and scaling its cell"}, "values": {"filled_shells": {"Y 4d": {"electrons_per_atom": 1.5, "centre_eV": -4.18, "lower_mark_eV": -6.6, "upper_mark_eV": -1.0}, "W 5d": {"electrons_per_atom": 3.8, "centre_eV": -5.14, "lower_mark_eV": -7.4, "upper_mark_eV": -0.6}, "N 2p": {"electrons_per_atom": 4.1, "centre_eV": -4.62, "lower_mark_eV": -7.1, "upper_mark_eV": -2.4}}, "states_at_the_fermi_level_per_eV_per_atom": 0.21, "mean_states_per_eV_per_atom_in_ranges_from_the_fermi_level": {"−1.5 to 0 eV": 0.17, "−0.3 to 0 eV": 0.28, "0 to 0.3 eV": 0.19, "0 to 1.5 eV": 0.35}, "shares_at_the_fermi_level_percent": {"W 5d": 50, "N 2p": 25, "Y 4d": 20, "the rest": 5}, "states_at_the_fermi_level_per_eV_per_atom_of_its_element": {"Y 4d": 0.16, "W 5d": 0.59, "N 2p": 0.099}}, "ground_state": {"method": "r²SCAN", "program": "our DFT code", "energy_above_hull_meV_per_atom": 103, "magnetic_order": "none"}, "notes_on_the_results": {"notes": ["Within 1.5 eV of the Fermi level the density of states, per eV and atom and averaged over about 0.1 eV, is highest (0.51) at +0.75 eV. Within 1.5 eV of the Fermi level it is lowest (0.092) at −1.45 eV."]}, "run_times": {"this_property": ["Our DFT code, r²SCAN single point with density of states (11 atoms, 9×9×9 k-mesh, 17×17×17 k-mesh for the density of states): 20 s on 16 vCPUs (AMD EPYC)."]}}